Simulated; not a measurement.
{"formula": "RaTiGe3O9", "space_group": "P-6c2", "property": "orbital make-up of the electronic states", "method": {"name": "r²SCAN, with Löwdin's projections of the states", "program": "our DFT code", "known_error": "In our tests on 61 crystals, our DFT code and VASP agreed within 0.05 eV on a centre and 1 point on a share nine times in ten, but another choice of orbitals often changes a share by 10 to 60% of itself, and typically moves a centre by 0.1 eV, or by 0.3 for an early metal's d and 0.7 for a metal's p."}, "notes": ["Our DFT code projects the states on free atoms' orbitals, made orthogonal by Löwdin's method, and our own script averages over energy, so counts and shares are approximate.", "A shell's centre is the mean energy of the middle 80% of its filled states, over all its element's atoms, and its marks are the means around their 10% and 90% points. Its count includes its share of the bonds, so a formally empty shell has one too.", "What a shell has below the lowest energy that is counted, as in the 2s bands of N, O and F, is left out, so its count can be short.", "Energies are from the valence-band top, and states are counted down to −12 eV, or −17 for Ge 4s. A shell may have gaps between its marks, so its centre is a mean and needn't be a level. Weight in a distant band can pull a mark far out, and the centre too.", "The shares of the highest filled and the lowest empty state are means over any states that are degenerate with them. Those within 0.3 eV can differ, since a flatter band nearby can outweigh that state.", "The rest of the states lies in shells that aren't named, such as most elements' outer s, or in no orbital, as between the atoms. Most metals' empty p shells aren't projected on, so their neighbours' counts and shares take in part of that weight.", "The empty d shell of Ra is projected on for the shares, and not for the counts.", "The d shell of Ra is wide enough to take in part of the neighbours' states, so its weight in the filled states can be too high.", "The values leave out spin–orbit coupling.", "The remaining notes are on the crystal's structure and ground state.", "Nearly all the compounds of Ra from which the hull is built are copies of like elements' compounds, so a missing competing phase is likelier than usual.", "In a wide-gap oxide of Ti, V, Nb, Ta, Mo or W, the gap in r²SCAN is typically 0 to 15% below the measured edge of absorption, by our tests."], "structure": {"cell": {"a": 6.897, "c": 10.184}, "sites": [["Ra", "2a", 0, 0, 0], ["Ti", "2c", "1/3", "2/3", 0], ["Ge", "6k", 0.4493, 0.0339, 0.25], ["O", "6k", 0.3946, 0.2606, 0.25], ["O", "12l", 0.1084, 0.4253, 0.1082]], "relaxed_in": "r²SCAN", "starting_structure": "a guess, made by putting other elements into another crystal's structure, with its cell estimated from like compounds, by learned potentials and a fit to DFT's volumes"}, "values": {"filled_shells": {"Ti 3d": {"electrons_per_atom": 1.9, "centre_eV": -2.97, "lower_mark_eV": -5.1, "upper_mark_eV": -1.4}, "Ge 4s": {"electrons_per_atom": 0.5, "centre_eV": -7.17, "lower_mark_eV": -8.0, "upper_mark_eV": -4.9}, "Ge 4p": {"electrons_per_atom": 1.0, "centre_eV": -4.02, "lower_mark_eV": -6.0, "upper_mark_eV": -1.9}, "O 2p": {"electrons_per_atom": 5.0, "centre_eV": -2.21, "lower_mark_eV": -5.5, "upper_mark_eV": -0.4}}, "shares_within_0.3_eV_of_the_valence_band_top_percent": {"O 2p": 97, "Ra 6d": 1, "the rest": 1}, "shares_within_0.3_eV_of_the_conduction_band_bottom_percent": {"Ti 3d": 77, "O 2p": 10, "Ge 4s": 5, "Ge 4p": 3, "Ra 6d": 1, "the rest": 4}, "shares_of_the_highest_filled_state_percent": {"O 2p": 98, "the rest": 1}, "shares_of_the_lowest_empty_state_percent": {"Ti 3d": 67, "Ge 4s": 12, "O 2p": 8, "Ge 4p": 2, "Ra 6d": 2, "the rest": 10}}, "ground_state": {"method": "r²SCAN", "program": "our DFT code", "energy_above_hull_meV_per_atom": 11, "magnetic_order": "none"}, "run_times": {"this_property": ["Our DFT code, r²SCAN single point with density of states, 2 runs (28 atoms, 75 k-points, 600-point k-mesh for the density of states): 54 to 78 s each on 16 vCPUs (Intel Xeon).", "Of these, the runs added for the analysis of the shells (methods run: r²SCAN) used 14 vCPU-minutes.", "Of these, the runs added for the analysis of the band edges (methods run: r²SCAN) used 21 vCPU-minutes.", "A calculation may also rest on runs that weren't added for it."]}}